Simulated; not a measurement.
{"series": "Wet etching by HF₂⁻ with NH₄⁺, with 3 further water molecules: Si(NH₂)–NHSiH₃, with NH₂ or NHSiH₃ on the centre", "what_changes": "the number of NHSiH₃ groups on the centre", "about": "These values are gathered from the members' own records, and the series may have further members that aren't given here. A pair of members is compared in the methods that have both. The methods disagree on it if two put it in opposite orders, each by more than any stated margin, and it's otherwise too close to tell if one is within that margin. Signs are counted likewise. A percentage is null where the mean size is within the margin. Agreement between methods doesn't show that they're right.", "quantities": [{"quantity": "the free-energy barrier at 25 °C, in kJ/mol, as the largest rise from the separate reactants, their complex or an intermediate", "methods_and_checks": ["Each cluster is a free molecule, whose name gives the bond that breaks after a dash, or as atoms 1 and 2 of its SMILES, and one step's rate isn't a film's etch rate. The functionals' values are def2-TZVPD single points by PySCF 2.15.1, in SMD water unless another continuum is named, on B3LYP-D4's structures, which a learned potential proposed, and with B3LYP-D4's vibrations. Any CCSD(T) is Psi4 1.11's DLPNO, with MP2's correction to the basis limit and ωB97M-V's solvation. The separate reactants are the cluster alone, and the etchant with its waters, each at 1 mol/L but for water, which is pure. Every method's barrier is along the path whose top is the lowest found by ωB97M-V, though it may start from a minimum beside that path, and every method's highest free energy is on that same path, which needn't be the lowest by the other methods. These calculations missed their check against measurements. ωB97M-V's barriers are 13 kJ/mol (17%) off on average for molecules in water, and order 49 of 53 clearly different pairs rightly, but its differences are about as far off as the measured ones are large. Against films' etch rates it's 27 kJ/mol (30%) off for Si, Ge and their compounds, and 44 (54%) too low for metals' oxides. It orders only 24 of 35 clear pairs of films rightly, and wrongly makes nitride faster than silica in dilute HF, and Ge slower than Si in H₂O₂.", "The etchant's parts start together, and the cost of bringing them together from a dilute bath is left out."]}, {"quantity": "the path's highest free energy above the separate reactants at 25 °C, in kJ/mol", "methods_and_checks": ["Each cluster is a free molecule, whose name gives the bond that breaks after a dash, or as atoms 1 and 2 of its SMILES, and one step's rate isn't a film's etch rate. The functionals' values are def2-TZVPD single points by PySCF 2.15.1, in SMD water unless another continuum is named, on B3LYP-D4's structures, which a learned potential proposed, and with B3LYP-D4's vibrations. Any CCSD(T) is Psi4 1.11's DLPNO, with MP2's correction to the basis limit and ωB97M-V's solvation. The separate reactants are the cluster alone, and the etchant with its waters, each at 1 mol/L but for water, which is pure. Every method's barrier is along the path whose top is the lowest found by ωB97M-V, though it may start from a minimum beside that path, and every method's highest free energy is on that same path, which needn't be the lowest by the other methods. These calculations missed their check against measurements. ωB97M-V's barriers are 13 kJ/mol (17%) off on average for molecules in water, and order 49 of 53 clearly different pairs rightly, but its differences are about as far off as the measured ones are large. Against films' etch rates it's 27 kJ/mol (30%) off for Si, Ge and their compounds, and 44 (54%) too low for metals' oxides. It orders only 24 of 35 clear pairs of films rightly, and wrongly makes nitride faster than silica in dilute HF, and Ge slower than Si in H₂O₂.", "The etchant's parts start together, and the cost of bringing them together from a dilute bath is left out."], "members": [{"member": "Si(NH₂)₃–NHSiH₃", "ωB97M-V": 16.3, "PBE0-D3(BJ)": 20.9, "r²SCAN-D4": 10.3, "LC-ωPBE-D3(BJ)": 16.5, "ωB97M-V in C-PCM": 36.0}, {"member": "Si(NHSiH₃)(NH₂)₂–NHSiH₃", "ωB97M-V": 17.1, "PBE0-D3(BJ)": 23.4, "r²SCAN-D4": 14.3, "LC-ωPBE-D3(BJ)": 15.9, "ωB97M-V in C-PCM": 38.3}, {"member": "Si(NHSiH₃)₂(NH₂)–NHSiH₃", "ωB97M-V": 28.4, "PBE0-D3(BJ)": 31.0, "r²SCAN-D4": 22.6, "LC-ωPBE-D3(BJ)": 28.7, "ωB97M-V in C-PCM": 45.3}], "agreement": {"margin": 4.0, "all methods": {"on_each_member's_sign": {"agree": 3, "disagree": 0}, "on_each_pair's_order": {"agree": 2, "disagree": 0, "too_close_to_tell": 1}}, "PBE0-D3(BJ) against ωB97M-V": {"on_each_member's_sign": {"agree": 3, "disagree": 0}, "on_each_pair's_order": {"agree": 2, "disagree": 0, "too_close_to_tell": 1}, "mean_difference": 4.5, "mean_absolute_difference_as_percent_of_the_mean_size": 21.8, "mean_absolute_difference_in_changes_between_members_as_percent_of_their_mean_size": 30.6}, "r²SCAN-D4 against ωB97M-V": {"on_each_member's_sign": {"agree": 3, "disagree": 0}, "on_each_pair's_order": {"agree": 2, "disagree": 0, "too_close_to_tell": 1}, "mean_difference": -4.87, "mean_absolute_difference_as_percent_of_the_mean_size": 23.6, "mean_absolute_difference_in_changes_between_members_as_percent_of_their_mean_size": 26.4}, "LC-ωPBE-D3(BJ) against ωB97M-V": {"on_each_member's_sign": {"agree": 3, "disagree": 0}, "on_each_pair's_order": {"agree": 2, "disagree": 0, "too_close_to_tell": 1}, "mean_difference": -0.233, "mean_absolute_difference_as_percent_of_the_mean_size": 2.8, "mean_absolute_difference_in_changes_between_members_as_percent_of_their_mean_size": 12.4}, "ωB97M-V in C-PCM against ωB97M-V": {"on_each_member's_sign": {"agree": 3, "disagree": 0}, "on_each_pair's_order": {"agree": 2, "disagree": 0, "too_close_to_tell": 1}, "mean_difference": 19.3, "mean_absolute_difference_as_percent_of_the_mean_size": 93.5, "mean_absolute_difference_in_changes_between_members_as_percent_of_their_mean_size": 35.5}}}]}